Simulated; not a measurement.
{"formula": "Ba2Ag8Se7", "space_group": "Pmn2_1", "property": "effective masses", "method": {"name": "r²SCAN without spin–orbit coupling or phonons, as the bare bands' conductivity masses, averaged over each edge's carriers at 300 K", "program": "The DFT code and BoltzTraP2 26.3.1", "known_error": "In our tests against HSE06 with spin–orbit coupling, r²SCAN's mean masses were 8% off for the electrons of 12 semiconductors and 13% off for the holes of nine, which were mostly too light."}, "notes": ["A carrier's mass is the harmonic mean over directions.", "The distance to the next band is the least at one k-point, among the states within 0.1 eV of the edge.", "Spin–orbit coupling splits a degenerate valence top, and can make the holes' density-of-states mass lighter.", "Coordinates of k are in the reciprocal axes of the conventional cell.", "The remaining notes are on the crystal's structure and ground state.", "r²SCAN puts Cu's and Ag's filled d levels too high, so such a compound's gap is typically 0.6 to 1.1 eV too narrow, and can close."], "structure": {"cell": {"a": 16.35, "b": 11.359, "c": 4.524}, "sites": [["Ag", "2a", 0, 0.0765, 0], ["Ag", "2a", 0, 0.6879, 0.1223], ["Ag", "4b", 0.1045, 0.9805, 0.4897], ["Ag", "4b", 0.1462, 0.7149, 0.4759], ["Ag", "4b", 0.2118, 0.8689, 0.9825], ["Ba", "4b", 0.1357, 0.3787, 0.9885], ["Se", "2a", 0, 0.286, 0.4804], ["Se", "2a", 0, 0.5028, 0.5044], ["Se", "2a", 0, 0.8074, 0.6361], ["Se", "4b", 0.1569, 0.0811, 0.0024], ["Se", "4b", 0.2193, 0.644, 0.9869]], "relaxed_in": "r²SCAN", "starting_structure": "a guess, made by putting other elements into another crystal's structure, and relaxing or resizing it with learned potentials"}, "values": {"electron_mass_mₑ": 0.33, "electron_masses_by_direction_mₑ": {"along b": 0.25, "along a": 0.37, "along c": 0.43}, "electron_density_of_states_mass_mₑ": 0.51, "effective_density_of_conduction_states_at_300_K_per_cm3": 9.2e+18, "conduction_bottom_at": "near k = (0, 0.5, 0.4)", "distance_to_the_next_conduction_band_eV": 0.17, "hole_mass_mₑ": 0.98, "hole_masses_by_direction_mₑ": {"along c": 0.53, "along b": 0.99, "along a": 6.0}, "hole_density_of_states_mass_mₑ": 1.7, "effective_density_of_valence_states_at_300_K_per_cm3": 5.7e+19, "valence_top_at": "zone-boundary point k = (0.5, 0, 0)", "distance_to_the_next_valence_band_eV": 0.0}, "ground_state": {"method": "r²SCAN", "program": "dft", "energy_above_hull_meV_per_atom": 0, "magnetic_order": "none"}, "notes_on_the_results": {"notes": ["Two bands meet at the valence top, to within 5 meV."]}, "run_times": {"this_property": ["r²SCAN single point with band energies, 7 runs (34 atoms, 36 k-points): from 17 s (bands at 1 k-point) to 10 min (bands at 242 k-points) on 16 vCPUs, summing to 29 min.", "BoltzTraP2, band interpolation and Boltzmann transport (34 atoms, 9 bands, 609 irreducible k-points): 7 s on 4 vCPUs (Intel Xeon).", "Together these used 7.8 vCPU-hours."]}}